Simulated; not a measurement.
{"formula": "Ni7Al12", "space_group": "P-1", "property": "plasma frequency and Fermi velocity", "method": {"name": "r²SCAN", "program": "The DFT code and BoltzTraP2 26.3.1", "known_error": "In our tests on 28 metals, its plasma frequencies missed the measured ones by 13% in the median and were mostly too high, most of all in the magnets Fe and FeSn, at 1.7 and 2.6 times the measured."}, "notes": ["BoltzTraP2 interpolated the bands from 10337 irreducible k-points. The sums over the Fermi surface are at 300 K, without spin–orbit coupling. The plasma frequency is Drude's, unscreened. All electrons are taken to have one mean free path λ, which isn't calculated. Correlations that make electrons heavier are left out."], "structure": {"cell": {"a": 4.733, "b": 6.304, "c": 8.616, "alpha": 88.57, "beta": 75.93, "gamma": 83.51}, "sites": [["Ni", "1a", 0, 0, 0], ["Ni", "2i", 0.1076, 0.3603, 0.1136], ["Ni", "2i", 0.2208, 0.5222, 0.5937], ["Ni", "2i", 0.4324, 0.8521, 0.4125], ["Al", "2i", 0.1085, 0.1869, 0.4982], ["Al", "2i", 0.1935, 0.2887, 0.8243], ["Al", "2i", 0.2578, 0.8633, 0.705], ["Al", "2i", 0.3077, 0.5277, 0.3065], ["Al", "2i", 0.3191, 1.0026, 0.1755], ["Al", "2i", 0.345, 0.6712, 0.975]], "relaxed_in": "r²SCAN", "starting_structure": "a guess, made by putting other elements into another crystal's structure, and relaxing or resizing it with learned potentials"}, "values": {"plasma_frequency_eV": 3.93, "rms_fermi_velocity_1e5_m_per_s": 5.51, "resistivity_times_mean_free_path_1e-16_ohm_m2": 19.6, "lowest_plasma_frequency_eV": 3.41, "highest_plasma_frequency_eV": 4.42, "resistivity_times_mean_free_path_along_best_axis_1e-16_ohm_m2": 16.3, "resistivity_times_mean_free_path_along_worst_axis_1e-16_ohm_m2": 24.4}, "ground_state": {"method": "r²SCAN", "program": "dft", "energy_above_hull_meV_per_atom": 54, "magnetic_order": "none"}, "notes_on_the_results": {"notes": ["The plasma frequency is 4.42 eV at 9° from the normal to the ac plane, 3.89 at 15° from the normal to the bc plane and 3.41 at 15° from c, with a root mean square of 3.93. On their own k-mesh, these sums have 0.25 states per eV and atom at the Fermi level.", "The resistivity times λ is 16.3 × 10⁻¹⁶ Ω m² at 11° from the normal to the ac plane, 19.7 at 22° from the normal to the bc plane and 24.4 at 12° from [101], with a harmonic mean of 19.6."]}, "run_times": {"this_property": ["r²SCAN single point with band energies, 24 runs (19 atoms, 216 k-points): from 20 s (bands at 164 k-points) to 46 s (bands at 861 k-points) on 16 vCPUs (AMD EPYC), summing to 14 min.", "BoltzTraP2, band interpolation and Boltzmann transport, 3 runs (19 atoms, 6 bands): from 3 s (164 irreducible k-points) to 9 s (1,262 irreducible k-points) on 4 vCPUs (AMD EPYC), summing to 16 s.", "BoltzTraP2, band interpolation and Boltzmann transport, 2 runs (19 atoms, 6 bands): 24 s (3,589 irreducible k-points) and 4.2 min (10,337 irreducible k-points) on 32 vCPUs (AMD EPYC).", "Together these used 6.2 vCPU-hours."]}}